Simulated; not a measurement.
{"formula": "Zr10AuBi6", "space_group": "P-31m", "property": "plasma frequency and Fermi velocity", "method": {"name": "r²SCAN", "program": "The DFT code and BoltzTraP2 26.3.1", "known_error": "In our tests on 28 metals, its plasma frequencies missed the measured ones by 13% in the median and were mostly too high, most of all in the magnets Fe and FeSn, at 1.7 and 2.6 times the measured."}, "notes": ["BoltzTraP2 interpolated the bands from 500 irreducible k-points. The sums over the Fermi surface are at 300 K, without spin–orbit coupling. The plasma frequency is Drude's, unscreened. All electrons are taken to have one mean free path λ, which isn't calculated. Correlations that make electrons heavier are left out."], "structure": {"cell": {"a": 8.776, "c": 5.936}, "sites": [["Zr", "2c", "1/3", "2/3", 0], ["Zr", "2d", "1/3", "2/3", 0.5], ["Zr", "6k", 0.2634, 0, 0.2635], ["Au", "1a", 0, 0, 0], ["Bi", "6k", 0.3848, 0, 0.7558]], "relaxed_in": "r²SCAN", "starting_structure": "a guess, made by putting other elements into another crystal's structure, and relaxing or resizing it with learned potentials"}, "values": {"plasma_frequency_eV": 2.28, "rms_fermi_velocity_1e5_m_per_s": 2.65, "resistivity_times_mean_free_path_1e-16_ohm_m2": 27.7, "lowest_plasma_frequency_eV": 1.87, "highest_plasma_frequency_eV": 2.93, "resistivity_times_mean_free_path_along_best_axis_1e-16_ohm_m2": 18.1, "resistivity_times_mean_free_path_along_worst_axis_1e-16_ohm_m2": 37.9}, "ground_state": {"method": "r²SCAN", "program": "dft", "energy_above_hull_meV_per_atom": 20, "magnetic_order": "none"}, "notes_on_the_results": {"notes": ["The plasma frequency is 1.87 eV in the ab plane and 2.93 along c, with a root mean square of 2.28. On their own k-mesh, these sums have 0.66 states per eV and atom at the Fermi level.", "The resistivity times λ is 37.9 × 10⁻¹⁶ Ω m² in the ab plane and 18.1 along c, with a harmonic mean of 27.7."]}, "run_times": {"this_property": ["r²SCAN single point with band energies, 7 runs (17 atoms, 175 k-points): from 15 s (bands at 42 k-points) to 58 s (bands at 320 k-points) on 16 vCPUs (AMD EPYC), summing to 4.5 min.", "BoltzTraP2, band interpolation and Boltzmann transport, 4 runs (17 atoms, 10 bands): from 2 s (42 irreducible k-points) to 3 s (500 irreducible k-points) on 4 vCPUs (AMD EPYC), summing to 11 s.", "Together these used 74 vCPU-minutes."]}}